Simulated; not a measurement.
{"material": "P4/mbm RbAlF₄(100) on P6₃mc GaN(10-10)", "family": "junctions of semiconductors and insulators", "design": {"substrate": "GaN", "film": "RbAlF4", "fit": 1}, "method": "One abrupt interface between two stoichiometric slabs in vacuum, at 0 K, with the film strained to the substrate. Indices are on the axes of each space group's standard setting. Each crystal was relaxed beforehand in r²SCAN+rVV10 in VASP. The learned potential PET-MAD ranked its faces and endings, and with D3 chose the arrangement, and but for magnetic metals and some other magnets set the film's thinning and inner displacements and each slab's far face, which DFT holds as they are. r²SCAN+rVV10 in our DFT code (PAW, 480 eV, dipole correction) relaxed up to 6 Å on each side of the interface, and the same atoms of each slab alone, for up to three pairs of endings. The values are those of the pair with the highest work of separation less the cost of its two cuts, which is the potential's less what the bare slabs gain in DFT. Band edges are those of the unstrained bulk crystals in HSE06, plus any spin–orbit shift from r²SCAN in VASP, lined up by the atoms' potentials in each slab's middle, and followed to the interface along any field there.", "check_against_measurements": {"summary": "The valence offsets were compared with published measurements on 103 pairs, whatever face was measured, and the conduction offsets on 40, many of them derived from measured gaps. They were 0.91 and 0.93 eV off (root mean square). Half of the valence offsets were within 0.38 eV, but 19 missed by over 1 eV, and the worst by 3.9 eV. Sorted afterwards, those with a face that is said to be made neutral by a partly filled plane, or with a warning of a field, did no better than predicting no change, and those with a gap of over 6 eV were about 1.2 eV off. The work and the dipole are unchecked. About a fifth of the library was added after this comparison: most of its magnets, ordered alloys and semimetals, every crystal of over 24 atoms, and those with Pr, Nd or a noble gas.", "properties": {"valence offset": {"bar": "missed, with a mean error in a change of 0.92 eV, against a bar of 0.35 and 1.76 for predicting no change", "least_change_taken_as_resolved": "0.95 eV"}, "conduction offset": {"bar": "missed, with a mean error in a change of 0.70 eV, against a bar of 0.35 and 1.42 for predicting no change", "least_change_taken_as_resolved": "0.95 eV"}}}, "warnings": ["Nothing tests how far the two crystals would react in time, or whether this interface could be grown. Other faces, endings or oxygen contents can give very different values."], "substrate": {"formula": "GaN", "space_group": "P6_3mc", "lattice_lengths_A": [3.182, 3.182, 5.183], "face": "(10-10)", "cells_in_the_ending": 1, "outer_planes_before_relaxing": "GaN, GaN at 0.9 Å, GaN at 2.8 Å", "on_the_relaxed_bare_face": "each element's outermost atom lies at a depth of 0.0 Å for N and 0.2 Å for Ga", "hse06_gap_eV": 3.2, "r2scan_rvv10_gap_without_spin_orbit_coupling_eV": 2.32, "spin_orbit_coupling_included": true, "bare_ionisation_energy_eV": 6.54, "bare_electron_affinity_eV": 3.34}, "film": {"formula": "RbAlF4", "space_group": "P4/mbm", "lattice_lengths_A": [5.074, 5.074, 6.233], "face": "(100)", "cells_in_the_ending": 1, "outer_planes_before_relaxing": "F, RbAlF₂ at 1.0 Å, F at 2.0 Å, F at 2.5 Å", "on_the_relaxed_bare_face": "each element's outermost atom lies at a depth of 0.0 Å for F, 0.6 Å for Rb and 1.1 Å for Al", "note": "The lattice lengths are the unstrained crystal's, and the bare levels the strained film's.", "hse06_gap_eV": 9.66, "r2scan_rvv10_gap_without_spin_orbit_coupling_eV": 8.23, "spin_orbit_coupling_included": true, "bare_ionisation_energy_eV": 9.7, "bare_electron_affinity_eV": 0.04}, "fit": "1 cell of RbAlF₄(100) on 2 of GaN(10-10), with [010] along [0001], in 33.0 Å² and 104 atoms; the film is strained by +2.1% and +2.1% in the plane and −1.2% along its normal", "values": {"valence_offset_eV": -3.38, "conduction_offset_eV": 3.08, "work_of_separation_J_per_m2": 0.9, "shortest_distance_across_A": 1.86, "interface_dipole_eV": -0.22, "alignment": "straddling (type I), with the lower conduction edge in GaN and the higher valence edge in GaN"}, "standard_errors": {}, "definitions": {"valence_offset_eV": "The film's valence edge less the substrate's.", "conduction_offset_eV": "The film's conduction edge less the substrate's.", "work_of_separation_J_per_m2": "The energy to part the interface into two relaxed slabs, with the film still strained.", "shortest_distance_across_A": "The shortest distance between an atom of the substrate and one of the film.", "interface_dipole_eV": "How far joining raises the film's levels against the substrate's, from where a common vacuum level puts them."}, "search": ["the learned potential PET-MAD, with D3's dispersion, relaxed 32 placings of 2 pairs of endings, and has a work of separation of 0.93 J/m² for this one", "GaN ends, before relaxing and in one cell of its face, in GaN, GaN at 0.9 Å, GaN at 2.8 Å", "RbAlF₄ ends, before relaxing and in one cell of its face, in F, RbAlF₂ at 1.0 Å, F at 2.0 Å, F at 2.5 Å"], "other_endings": ["in the same DFT with RbAlF₄ ending in F, RbAlF₂ at 1.5 Å, F at 2.5 Å, which ranks 0.13 J/m² behind: valence offset −4.65 eV, conduction offset +1.81 eV, dipole −1.17 eV and work of separation 0.82 J/m², with a bare ionisation energy of 10.03 eV for RbAlF₄ and F–Ga nearest across (its joined cell's furthest atom, of Rb, moved 0.43 Å)"], "bonding": "shortest distance across 1.86 Å (F–Ga, the film's atom first); contacts within 1.17 times their covalent radii and 0.7 Å of both atoms' shortest: F–Ga 3.0 per nm² at 1.86 Å, Al–N 3.0 per nm² at 2.18 Å, Rb–Ga 3.0 per nm² at 3.07 Å, Rb–N 3.0 per nm² at 3.19 Å", "structure": {"cell_A": [[0.0, 5.183, 0.0], [-6.365, 0.0, 0.0], [0.0, 0.0, 51.84]], "symbols": "Ga N Ga N Ga N Ga N Ga N Ga N Ga N Ga N Ga N Ga N Ga N Ga N Ga N Ga N Ga N Ga N Ga N Ga N Ga N Ga N Ga N Ga N Ga N Ga N Ga N Ga N Ga N Ga N F Rb Al F F F F Rb Al F F F F Rb Al F F F F Rb Al F F F F Rb Al F F F F Rb Al F F F F Rb Al F F F F Rb Al F F F", "substrate_atoms": 56, "positions_from_the_learned_potential_A": [[-0.0, 5.01, 6.98], [-6.36, 3.22, 6.72], [-1.59, 2.61, 7.52], [-1.59, 0.66, 7.6], [-1.59, 5.16, 9.5], [-1.59, 3.22, 9.44], [-3.18, 2.61, 10.35], [-3.18, 0.65, 10.36], [-0.0, 5.18, 12.2], [-0.0, 3.23, 12.2], [-1.59, 2.59, 13.12], [-1.59, 0.64, 13.12], [-1.59, 5.18, 14.96], [-1.59, 3.23, 14.96], [-3.18, 2.59, 15.88], [-3.18, 0.64, 15.88], [-0.0, 5.18, 17.71], [-0.0, 3.23, 17.71], [-1.59, 2.59, 18.63], [-1.59, 0.64, 18.63], [-1.59, 0.02, 20.5], [-1.59, 3.24, 20.47], [-3.21, 2.58, 21.32], [-3.21, 0.64, 21.41], [-6.35, 0.02, 23.34], [-6.32, 3.26, 23.2], [-1.59, 2.47, 23.65], [-1.6, 0.7, 24.01], [-3.18, 5.01, 6.98], [-3.18, 3.22, 6.72], [-4.77, 2.61, 7.52], [-4.77, 0.66, 7.6], [-4.77, 5.16, 9.5], [-4.77, 3.22, 9.44], [-6.36, 2.61, 10.35], [-0.0, 0.65, 10.36], [-3.18, 5.18, 12.2], [-3.18, 3.23, 12.2], [-4.77, 2.59, 13.12], [-4.77, 0.64, 13.12], [-4.77, 5.18, 14.96], [-4.77, 3.23, 14.96], [-6.36, 2.59, 15.88], [-6.36, 0.64, 15.88], [-3.18, 5.18, 17.71], [-3.18, 3.23, 17.71], [-4.77, 2.59, 18.63], [-4.77, 0.64, 18.63], [-4.77, 0.02, 20.47], [-4.77, 3.25, 20.44], [-6.34, 2.58, 21.32], [-6.34, 0.64, 21.41], [-3.21, 0.01, 23.33], [-3.22, 3.25, 23.18], [-4.77, 2.47, 24.03], [-4.78, 0.6, 24.35], [-4.84, 1.08, 45.12], [-1.65, 0.03, 44.42], [-4.84, 2.38, 43.99], [-3.14, 2.7, 44.22], [-0.17, 2.7, 44.22], [-4.84, 3.99, 43.06], [-4.84, 1.41, 42.51], [-1.65, 2.49, 41.63], [-4.85, 5.01, 41.54], [-0.25, 5.04, 41.59], [-3.08, 5.04, 41.56], [-4.85, 3.49, 40.54], [-4.86, 0.89, 40.04], [-1.66, 5.02, 39.03], [-4.84, 2.43, 39.03], [-3.07, 2.42, 39.04], [-0.25, 2.44, 39.02], [-4.83, 3.96, 38.02], [-4.83, 1.37, 37.54], [-1.66, 2.43, 36.53], [-4.84, 5.02, 36.53], [-0.25, 5.03, 36.54], [-3.07, 5.01, 36.51], [-4.86, 3.49, 35.51], [-4.86, 0.9, 35.03], [-1.66, 5.02, 34.02], [-4.84, 2.43, 34.02], [-3.07, 2.42, 34.03], [-0.25, 2.44, 34.01], [-4.83, 3.96, 33.0], [-4.83, 1.37, 32.53], [-1.66, 2.43, 31.51], [-4.84, 5.02, 31.51], [-0.25, 5.03, 31.52], [-3.07, 5.01, 31.5], [-4.86, 3.48, 30.5], [-4.86, 0.9, 30.0], [-1.56, 4.99, 29.01], [-4.85, 2.44, 28.98], [-3.08, 2.39, 29.01], [-0.26, 2.42, 29.01], [-4.84, 3.99, 28.02], [-4.89, 1.4, 27.43], [-1.7, 2.35, 26.7], [-4.8, 5.04, 26.39], [-0.18, 4.94, 26.43], [-3.06, 5.08, 26.55], [-4.68, 3.34, 25.67]], "relaxed_positions_A": [[-0.0, 5.01, 6.98], [-6.36, 3.22, 6.72], [-1.59, 2.61, 7.52], [-1.59, 0.66, 7.6], [-1.59, 5.16, 9.5], [-1.59, 3.22, 9.44], [-3.18, 2.61, 10.35], [-3.18, 0.65, 10.36], [0.0, 5.18, 12.2], [0.0, 3.23, 12.2], [-1.59, 2.59, 13.12], [-1.59, 0.64, 13.12], [-1.59, 5.18, 14.96], [-1.59, 3.23, 14.96], [-3.18, 2.59, 15.88], [-3.18, 0.64, 15.88], [0.0, 5.18, 17.71], [0.0, 3.23, 17.71], [-1.59, 2.59, 18.63], [-1.59, 0.64, 18.63], [-1.59, 0.02, 20.51], [-1.59, 3.24, 20.47], [-3.21, 2.58, 21.32], [-3.21, 0.64, 21.41], [-6.34, 0.01, 23.35], [-6.32, 3.25, 23.19], [-1.59, 2.46, 23.65], [-1.6, 0.69, 24.01], [-3.18, 5.01, 6.98], [-3.18, 3.22, 6.72], [-4.77, 2.61, 7.52], [-4.77, 0.66, 7.6], [-4.77, 5.16, 9.5], [-4.77, 3.22, 9.44], [-6.36, 2.61, 10.35], [-0.0, 0.65, 10.36], [-3.18, 5.18, 12.2], [-3.18, 3.23, 12.2], [-4.77, 2.59, 13.12], [-4.77, 0.64, 13.12], [-4.77, 5.18, 14.96], [-4.77, 3.23, 14.96], [-6.36, 2.59, 15.88], [-6.36, 0.64, 15.88], [-3.18, 5.18, 17.71], [-3.18, 3.23, 17.71], [-4.77, 2.59, 18.63], [-4.77, 0.64, 18.63], [-4.78, 0.01, 20.47], [-4.77, 3.25, 20.44], [-6.34, 2.58, 21.33], [-6.34, 0.64, 21.41], [-3.21, 0.01, 23.34], [-3.22, 3.25, 23.18], [-4.77, 2.46, 24.03], [-4.78, 0.6, 24.35], [-4.84, 1.08, 45.11], [-1.65, 0.04, 44.4], [-4.84, 2.38, 43.97], [-3.14, 2.7, 44.21], [-0.17, 2.7, 44.21], [-4.84, 4.0, 43.04], [-4.84, 1.42, 42.5], [-1.65, 2.49, 41.62], [-4.84, 5.02, 41.52], [-0.25, 5.05, 41.57], [-3.08, 5.05, 41.55], [-4.85, 3.49, 40.52], [-4.86, 0.89, 40.03], [-1.66, 5.03, 39.02], [-4.84, 2.43, 39.02], [-3.07, 2.43, 39.03], [-0.25, 2.44, 39.0], [-4.83, 3.97, 38.0], [-4.82, 1.38, 37.52], [-1.66, 2.43, 36.51], [-4.84, 5.02, 36.51], [-0.25, 5.03, 36.52], [-3.07, 5.02, 36.5], [-4.86, 3.49, 35.49], [-4.85, 0.9, 35.02], [-1.66, 5.03, 34.0], [-4.84, 2.43, 34.0], [-3.07, 2.43, 34.02], [-0.25, 2.44, 33.99], [-4.83, 3.97, 32.99], [-4.82, 1.38, 32.51], [-1.66, 2.43, 31.5], [-4.84, 5.02, 31.5], [-0.25, 5.03, 31.51], [-3.07, 5.02, 31.49], [-4.85, 3.48, 30.49], [-4.86, 0.9, 29.99], [-1.59, 5.0, 29.02], [-4.85, 2.44, 28.98], [-3.08, 2.4, 29.01], [-0.26, 2.43, 29.01], [-4.83, 3.99, 28.01], [-4.89, 1.4, 27.43], [-1.68, 2.37, 26.72], [-4.8, 5.04, 26.4], [-0.18, 4.94, 26.43], [-3.07, 5.09, 26.55], [-4.67, 3.34, 25.67]], "largest_force_eV_per_A": 0.075}, "run_times": ["structure search with the learned potential PET-MAD and D3 (104 atoms): 266 s on 16 vCPUs (AMD EPYC).", "r²SCAN+rVV10 potentials and edges of a bulk crystal in our DFT code, 2 runs (4 to 12 atoms): 6 to 7 s each on 16 vCPUs (AMD EPYC, Intel Xeon).", "HSE06 band edges of a bulk crystal in our DFT code, 2 runs (4 to 12 atoms): 9 s each on 16 vCPUs (AMD EPYC, Intel Xeon).", "r²SCAN+rVV10 relaxation of a slab in our DFT code, 5 runs (48 to 104 atoms): 47 to 497 s each on 16 vCPUs (AMD EPYC, Intel Xeon).", "r²SCAN+rVV10 single point of a slab in our DFT code, 5 runs (48 to 104 atoms): 25 to 241 s each on 16 vCPUs (Intel Xeon)."]}